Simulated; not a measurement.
{"material": "R32 Ni₃Se₂(10-11) on P6₃mc CdS(10-10)", "family": "metals on semiconductors and insulators", "design": {"substrate": "CdS", "film": "Ni3Se2", "fit": 1}, "method": "One abrupt interface between two stoichiometric slabs in vacuum, at 0 K, with the film strained to the substrate. Indices are on the axes of each space group's standard setting. Each crystal was relaxed beforehand in r²SCAN+rVV10 in VASP. The learned potential PET-MAD ranked its faces and endings, and with D3 chose the arrangement, and but for magnetic metals and some other magnets set the film's thinning and inner displacements and each slab's far face, which DFT holds as they are. r²SCAN+rVV10 in our DFT code (PAW, 480 eV, dipole correction) relaxed up to 6 Å on each side of the interface, and the same atoms of each slab alone, for up to three pairs of endings. The values are those of the pair with the highest work of separation less the cost of its two cuts, which is the potential's less what the bare slabs gain in DFT. Band edges are those of the unstrained bulk crystals in HSE06, plus any spin–orbit shift from r²SCAN in VASP, lined up by the atoms' potentials in each slab's middle, and followed to the interface along any field there.", "check_against_measurements": {"summary": "The barriers were compared with published measurements on 249 pairs, whatever face was measured and with a pair's two barriers related by its measured gap, and were 0.45 eV off for electrons and 0.53 for holes (root mean square), with the largest misses on wide gaps. Their differences between two substrates under one metal beat predicting none, though for electrons only narrowly without the gaps of over 5 eV, but those between two metals on one substrate didn't: they were 0.44 eV off against 0.38, though 70% of those measured at 0.2 eV or more had the right sign. The works were compared with those of 62 pairs, mostly from liquid drops on ceramics or glass and then raised by 28% (the median by which the solid metals' calculated surface energies exceed their liquids' measured surface tensions), and were 0.76 J/m² too high on average, most of all on nitrides, SiC and diamond, and their differences were worse than predicting none (1.04 against 0.54 J/m²). The dipole is unchecked. Where two metals' barriers were calculated to differ by 0.65 eV or more, the measured difference was typically a third of that, so a ranking of metals is the calculation's, and may not hold in real contacts. The 25 electron barriers that were calculated at 0.6 eV or less, with 1.5 eV or more for holes, were 0.5 eV too low on average. About a fifth of the library was added after this comparison: most of its magnets, ordered alloys and semimetals, every crystal of over 24 atoms, and those with Pr, Nd or a noble gas. Eleven electron barriers with those metals, seven of them Cr's, were then 0.77 eV off, or 0.43 without Cr on BN, which was 2.2 eV too low. Three more were stopped unfinished.", "properties": {"electron barrier": {"bar": "missed, with an error in a change of substrate of 0.63 eV, against a bar of 0.40 and 1.31 for predicting no change", "least_change_taken_as_resolved": "0.65 eV"}, "hole barrier": {"bar": "missed, with an error in a change of substrate of 0.80 eV, against a bar of 0.40 and 1.71 for predicting no change", "least_change_taken_as_resolved": "0.8 eV"}}, "failed": {"a barrier's change between two metals on one substrate": "an error of 0.44 eV, against a bar of 0.40 and 0.38 for predicting no change", "work of separation": "an error in a change of 1.04 J/m², against a bar of 0.45 and 0.54 for predicting no change"}}, "known_limit": "Against measurements of liquid metals on crystals with a gap, this method's works of separation did worse than predicting no change. They are those of ideal, clean faces, and can be many times the measured ones, above all on diamond, SiC and nitrides.", "warnings": ["Nothing tests how far the two crystals would react in time, or whether this interface could be grown. Other faces, endings or oxygen contents can give very different values."], "substrate": {"formula": "CdS", "space_group": "P6_3mc", "lattice_lengths_A": [4.149, 4.149, 6.761], "face": "(10-10)", "cells_in_the_ending": 1, "outer_planes_before_relaxing": "CdS, CdS at 1.2 Å", "on_the_relaxed_bare_face": "each element's outermost atom lies at a depth of 0.0 Å for S and 0.8 Å for Cd", "hse06_gap_eV": 2.19, "r2scan_rvv10_gap_without_spin_orbit_coupling_eV": 1.59, "spin_orbit_coupling_included": true, "bare_ionisation_energy_eV": 6.74, "bare_electron_affinity_eV": 4.54}, "film": {"formula": "Ni3Se2", "space_group": "R32", "lattice_lengths_A": [5.96, 5.96, 7.173], "face": "(10-11)", "cells_in_the_ending": 1, "outer_planes_before_relaxing": "NiSe, Ni at 1.1 Å, NiSe at 2.1 Å", "on_the_relaxed_bare_face": "each element's outermost atom lies at a depth of 0.0 Å for Se and 0.3 Å for Ni", "note": "The lattice lengths are the unstrained crystal's, and the bare levels the strained film's.", "bare_work_function_eV": 4.63}, "fit": "5 cells of Ni₃Se₂(10-11) on 3 of CdS(10-10), with [1-10-1] along [1-210], in 84.2 Å² and 147 atoms; the film is strained by −0.8% and −3.3% in the plane and +2.2% along its normal", "values": {"electron_barrier_eV": 0.61, "hole_barrier_eV": 1.58, "work_of_separation_J_per_m2": 0.8, "shortest_distance_across_A": 2.27, "interface_dipole_eV": -0.52}, "standard_errors": {}, "definitions": {"electron_barrier_eV": "The substrate's conduction edge less the Fermi level.", "hole_barrier_eV": "The Fermi level less the substrate's valence edge.", "work_of_separation_J_per_m2": "The energy to part the interface into two relaxed slabs, with the film still strained.", "shortest_distance_across_A": "The shortest distance between an atom of the substrate and one of the film.", "interface_dipole_eV": "How far joining raises the film's levels against the substrate's, from where a common vacuum level puts them."}, "search": ["the learned potential PET-MAD, with D3's dispersion, relaxed 32 placings, and has a work of separation of 0.92 J/m² for this one", "CdS ends, before relaxing and in one cell of its face, in CdS, CdS at 1.2 Å", "Ni₃Se₂ ends, before relaxing and in one cell of its face, in NiSe, Ni at 1.1 Å, NiSe at 2.1 Å", "Ni₃Se₂ is chiral, and the search may have laid it in either hand"], "other_endings": [], "bonding": "shortest distance across 2.27 Å (Ni–S, the film's atom first); contacts within 1.17 times their covalent radii and 0.7 Å of both atoms' shortest: Ni–S 3.6 per nm² at 2.27–2.33 Å, Ni–Cd 3.6 per nm² at 2.64–2.94 Å, Se–Cd 2.4 per nm² at 3.08–3.09 Å", "structure": {"cell_A": [[4.149, 0.0, 0.0], [0.0, 20.282, 0.0], [0.0, 0.0, 46.08]], "symbols": "Cd S Cd S Cd S Cd S Cd S Cd S Cd S Cd S Cd S Cd S Cd S Cd S Cd S Cd S Cd S Cd S Cd S Cd S Cd S Cd S Cd S Cd S Cd S Cd S Cd S Cd S Cd S Cd S Cd S Cd S Cd S Cd S Cd S Cd S Cd S Cd S Se Ni Ni Ni Se Se Ni Ni Ni Se Se Ni Ni Ni Se Se Ni Ni Ni Se Se Ni Ni Ni Se Se Ni Ni Ni Se Se Ni Ni Ni Se Se Ni Ni Ni Se Se Ni Ni Ni Se Se Ni Ni Ni Se Se Ni Ni Ni Se Se Ni Ni Ni Se Se Ni Ni Ni Se Se Ni Ni Ni Se Se Ni Ni Ni Se", "substrate_atoms": 72, "positions_from_the_learned_potential_A": [[2.08, 19.83, 7.59], [2.07, 4.02, 6.84], [0.0, 3.36, 8.08], [0.0, 0.77, 8.23], [0.0, 20.23, 10.65], [0.0, 4.18, 10.55], [2.07, 3.38, 11.77], [2.07, 0.84, 11.77], [2.07, 0.0, 14.17], [2.07, 4.22, 14.17], [0.0, 3.38, 15.37], [0.0, 0.84, 15.37], [4.15, 0.0, 17.76], [4.15, 4.22, 17.76], [2.07, 3.38, 18.96], [2.07, 0.84, 18.96], [2.07, 0.0, 21.36], [2.07, 4.22, 21.36], [4.15, 3.43, 22.57], [0.0, 0.88, 22.53], [0.01, 20.2, 24.84], [0.01, 4.11, 25.03], [2.08, 2.96, 26.0], [2.09, 0.38, 26.22], [2.08, 6.3, 7.59], [2.07, 10.78, 6.84], [0.0, 10.13, 8.08], [0.0, 7.54, 8.23], [0.0, 6.71, 10.65], [0.0, 10.94, 10.55], [2.07, 10.14, 11.77], [2.07, 7.6, 11.77], [2.07, 6.76, 14.17], [2.07, 10.98, 14.17], [0.0, 10.14, 15.37], [0.0, 7.6, 15.37], [4.15, 6.76, 17.76], [4.15, 10.98, 17.76], [2.07, 10.14, 18.96], [2.07, 7.6, 18.96], [2.07, 6.76, 21.36], [2.07, 10.98, 21.36], [4.15, 10.14, 22.54], [0.0, 7.58, 22.61], [0.03, 6.71, 25.01], [4.13, 11.15, 24.87], [2.06, 10.19, 25.98], [2.1, 7.65, 26.17], [2.08, 13.07, 7.59], [2.07, 17.54, 6.84], [0.0, 16.89, 8.08], [0.0, 14.3, 8.23], [0.0, 13.47, 10.65], [0.0, 17.7, 10.55], [2.07, 16.9, 11.77], [2.07, 14.36, 11.77], [2.07, 13.52, 14.17], [2.07, 17.74, 14.17], [0.0, 16.9, 15.37], [0.0, 14.36, 15.37], [4.15, 13.52, 17.76], [4.15, 17.74, 17.76], [2.07, 16.9, 18.96], [2.07, 14.36, 18.96], [2.07, 13.52, 21.36], [2.07, 17.74, 21.36], [0.0, 16.85, 22.47], [0.0, 14.33, 22.54], [0.01, 13.71, 25.01], [4.1, 17.68, 24.83], [2.02, 17.24, 26.18], [2.08, 14.67, 26.1], [2.01, 3.89, 39.24], [1.04, 5.92, 38.89], [4.05, 3.94, 38.05], [1.98, 7.12, 36.94], [4.02, 5.97, 36.88], [2.07, 4.08, 34.85], [0.96, 6.09, 34.81], [4.1, 4.06, 33.75], [2.02, 7.13, 32.69], [4.09, 6.07, 32.63], [2.11, 4.17, 30.7], [1.01, 6.18, 30.54], [0.01, 4.14, 29.6], [2.12, 3.12, 28.65], [4.15, 6.08, 28.4], [2.01, 7.95, 39.24], [1.04, 9.97, 38.89], [4.05, 8.0, 38.05], [1.98, 11.17, 36.94], [4.02, 10.03, 36.88], [2.07, 8.14, 34.85], [0.96, 10.15, 34.81], [4.1, 8.11, 33.75], [2.01, 11.16, 32.72], [4.06, 10.1, 32.65], [2.14, 8.18, 30.57], [0.98, 10.15, 30.61], [0.01, 8.17, 29.44], [2.07, 7.14, 28.36], [0.05, 10.19, 28.33], [2.01, 12.01, 39.24], [1.04, 14.03, 38.89], [4.05, 12.05, 38.05], [1.98, 15.23, 36.94], [4.02, 14.08, 36.88], [2.07, 12.19, 34.85], [0.96, 14.21, 34.81], [4.1, 12.17, 33.75], [2.02, 15.26, 32.67], [4.08, 14.19, 32.63], [2.11, 12.23, 30.66], [1.0, 14.25, 30.55], [0.01, 12.16, 29.57], [2.12, 11.12, 28.6], [4.13, 14.14, 28.46], [2.01, 16.06, 39.24], [1.04, 18.09, 38.89], [4.05, 16.11, 38.05], [1.98, 19.29, 36.94], [4.02, 18.14, 36.88], [2.07, 16.25, 34.85], [0.96, 18.26, 34.81], [4.1, 16.23, 33.75], [2.02, 19.29, 32.65], [4.1, 18.23, 32.58], [2.1, 16.28, 30.48], [1.01, 18.34, 30.42], [4.14, 16.26, 29.37], [2.06, 15.11, 28.3], [4.14, 18.32, 28.29], [2.01, 20.12, 39.24], [1.04, 1.86, 38.89], [4.05, 20.17, 38.05], [1.98, 3.06, 36.94], [4.02, 1.92, 36.88], [2.07, 0.02, 34.85], [0.96, 2.04, 34.81], [4.1, 0.0, 33.75], [2.0, 3.05, 32.73], [4.06, 1.99, 32.64], [2.11, 0.08, 30.51], [0.97, 2.08, 30.61], [4.15, 0.11, 29.38], [2.06, 19.44, 28.18], [0.04, 2.19, 28.35]], "relaxed_positions_A": [[2.08, 19.83, 7.59], [2.07, 4.02, 6.84], [0.0, 3.36, 8.08], [0.0, 0.77, 8.23], [0.0, 20.23, 10.65], [0.0, 4.18, 10.55], [2.07, 3.38, 11.77], [2.07, 0.84, 11.77], [2.07, 0.0, 14.17], [2.07, 4.22, 14.17], [0.0, 3.38, 15.37], [0.0, 0.84, 15.37], [4.15, 0.0, 17.76], [4.15, 4.22, 17.76], [2.07, 3.38, 18.96], [2.07, 0.84, 18.96], [2.07, 0.0, 21.36], [2.07, 4.22, 21.36], [4.15, 3.43, 22.56], [0.0, 0.89, 22.51], [0.02, 20.23, 24.84], [-0.02, 4.13, 25.01], [2.05, 3.0, 26.02], [2.1, 0.4, 26.2], [2.08, 6.3, 7.59], [2.07, 10.78, 6.84], [0.0, 10.13, 8.08], [0.0, 7.54, 8.23], [0.0, 6.71, 10.65], [0.0, 10.94, 10.55], [2.07, 10.14, 11.77], [2.07, 7.6, 11.77], [2.07, 6.76, 14.17], [2.07, 10.98, 14.17], [0.0, 10.14, 15.37], [0.0, 7.6, 15.37], [4.15, 6.76, 17.76], [4.15, 10.98, 17.76], [2.07, 10.14, 18.96], [2.07, 7.6, 18.96], [2.07, 6.76, 21.36], [2.07, 10.98, 21.36], [4.15, 10.14, 22.54], [0.0, 7.58, 22.6], [0.02, 6.74, 25.03], [4.11, 11.18, 24.86], [2.04, 10.23, 25.99], [2.1, 7.68, 26.18], [2.08, 13.07, 7.59], [2.07, 17.54, 6.84], [0.0, 16.89, 8.08], [0.0, 14.3, 8.23], [0.0, 13.47, 10.65], [0.0, 17.7, 10.55], [2.07, 16.9, 11.77], [2.07, 14.36, 11.77], [2.07, 13.52, 14.17], [2.07, 17.74, 14.17], [0.0, 16.9, 15.37], [0.0, 14.36, 15.37], [4.15, 13.52, 17.76], [4.15, 17.74, 17.76], [2.07, 16.9, 18.96], [2.07, 14.36, 18.96], [2.07, 13.52, 21.36], [2.07, 17.74, 21.36], [0.0, 16.84, 22.47], [0.0, 14.33, 22.54], [0.01, 13.75, 25.02], [4.1, 17.71, 24.82], [2.02, 17.3, 26.2], [2.08, 14.72, 26.1], [2.0, 3.86, 39.25], [1.03, 5.88, 38.91], [4.04, 3.9, 38.06], [1.97, 7.08, 36.95], [4.01, 5.93, 36.9], [2.06, 4.04, 34.87], [0.95, 6.06, 34.83], [4.09, 4.02, 33.77], [2.01, 7.11, 32.71], [4.08, 6.04, 32.65], [2.11, 4.15, 30.74], [1.02, 6.16, 30.56], [0.01, 4.11, 29.64], [2.12, 3.13, 28.66], [4.16, 6.06, 28.41], [2.0, 7.91, 39.25], [1.03, 9.94, 38.91], [4.04, 7.96, 38.06], [1.97, 11.14, 36.95], [4.01, 9.99, 36.9], [2.06, 8.1, 34.87], [0.95, 10.11, 34.83], [4.09, 8.08, 33.77], [2.0, 11.14, 32.74], [4.07, 10.08, 32.66], [2.15, 8.15, 30.58], [1.0, 10.14, 30.61], [0.02, 8.15, 29.45], [2.08, 7.15, 28.39], [0.05, 10.18, 28.35], [2.0, 11.97, 39.25], [1.03, 13.99, 38.91], [4.04, 12.01, 38.06], [1.97, 15.19, 36.95], [4.01, 14.05, 36.9], [2.06, 12.15, 34.87], [0.95, 14.17, 34.83], [4.09, 12.13, 33.77], [2.0, 15.23, 32.68], [4.07, 14.15, 32.65], [2.11, 12.22, 30.68], [1.0, 14.24, 30.56], [0.0, 12.15, 29.58], [2.12, 11.13, 28.58], [4.16, 14.14, 28.46], [2.0, 16.03, 39.25], [1.03, 18.05, 38.91], [4.04, 16.07, 38.06], [1.97, 19.25, 36.95], [4.01, 18.1, 36.9], [2.06, 16.21, 34.87], [0.95, 18.22, 34.83], [4.09, 16.19, 33.77], [2.02, 19.26, 32.67], [4.1, 18.2, 32.61], [2.12, 16.27, 30.5], [1.01, 18.32, 30.46], [4.16, 16.26, 29.39], [2.08, 15.14, 28.32], [4.17, 18.32, 28.31], [2.0, 20.08, 39.25], [1.03, 1.82, 38.91], [4.04, 20.13, 38.06], [1.97, 3.02, 36.95], [4.01, 1.88, 36.9], [2.06, -0.02, 34.87], [0.95, 2.0, 34.83], [4.09, -0.04, 33.77], [1.99, 3.02, 32.75], [4.06, 1.96, 32.65], [2.12, 0.04, 30.53], [0.99, 2.06, 30.61], [4.16, 0.1, 29.4], [2.08, 19.46, 28.19], [0.05, 2.18, 28.37]], "largest_force_eV_per_A": 0.01}, "run_times": ["structure search with the learned potential PET-MAD and D3 (147 atoms): 141 s on 16 vCPUs (Intel Xeon).", "r²SCAN+rVV10 potentials and edges of a bulk crystal in our DFT code (4 atoms): 5 s on 16 vCPUs (Intel Xeon).", "HSE06 band edges of a bulk crystal in our DFT code (4 atoms): 23 s on 16 vCPUs (Intel Xeon).", "r²SCAN+rVV10 relaxation of a slab in our DFT code, 3 runs (72 to 147 atoms): 64 to 875 s each on 16 vCPUs (AMD EPYC).", "r²SCAN+rVV10 single point of a slab in our DFT code, 3 runs (72 to 147 atoms): 94 to 431 s each on 16 vCPUs (AMD EPYC, Intel Xeon)."]}